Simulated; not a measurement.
{"series": "Adsorption of the dimethylaminosilanes on a free monolayer of MoS₂, beyond DFT", "what_changes": "the number of amino groups", "about": "These values are gathered from the members' own records, and the series may have further members that aren't given here. A pair of members is compared in the methods that have both. The methods disagree on it if two put it in opposite orders, each by more than any stated margin, and it's otherwise too close to tell if one is within that margin. Signs are counted likewise. A percentage is null where the mean size is within the margin. Agreement between methods doesn't show that they're right.", "quantities": [{"quantity": "adsorption energy, in eV", "methods_and_checks": ["Plane-wave PAW DFT, with one adsorbate in a periodic slab's cell. A learned potential proposed the poses, r²SCAN+rVV10 relaxed the best, and the other functionals took its lowest structure, which they relaxed again on metals and left as it was elsewhere, so another form may be lower in them. Each value is for the lowest structure found in which the adsorbate stays whole, counted from the clean slab and the free adsorbate, and is negative for binding. A member that reacted in every start, or in effect in its lowest structure, is missing. Reactions weren't searched for and no barrier was calculated, so a member with no remark on a lower product may be only metastable too. Members can also differ in their cell, as each one's coverage shows, and unlike surfaces in their slab's thickness and in how fully they're ended. The methods beyond DFT are single points on r²SCAN+rVV10's structures. The RPA takes the whole slab and PBEsol's orbitals, and rSE adds renormalised single excitations. A CCSD(T)-corrected value is RPA+rSE's on the slab, or failing that r²SCAN+rVV10's, plus CCSD(T)'s difference from it on a capped cluster."], "members": [{"member": "SiH4", "note": "0.7 per nm²; no bond to the surface; in r²SCAN+rVV10 its class is unchecked against measurements; in RPA+rSE its class is unchecked against measurements", "RPA+rSE": -0.18, "RPA": -0.15, "r²SCAN+rVV10": -0.18, "rev-vdW-DF2": -0.19, "RPBE-D3": -0.22, "HSE06-D3": -0.31, "ωB97M-V": -0.23}, {"member": "SiH3(NMe2)", "note": "0.7 per nm²; no bond to the surface; in r²SCAN+rVV10 its class is unchecked against measurements; in RPA+rSE its class is unchecked against measurements", "RPA+rSE": -0.48, "RPA": -0.35, "r²SCAN+rVV10": -0.45, "rev-vdW-DF2": -0.45, "RPBE-D3": -0.5, "HSE06-D3": -0.64, "ωB97M-V": -0.55}], "agreement": {"margin": 0.05, "all methods": {"on_each_member's_sign": {"agree": 2, "disagree": 0}, "on_each_pair's_order": {"agree": 1, "disagree": 0}}, "RPA against RPA+rSE": {"on_each_member's_sign": {"agree": 2, "disagree": 0}, "on_each_pair's_order": {"agree": 1, "disagree": 0}, "mean_difference": 0.08, "mean_absolute_difference_as_percent_of_the_mean_size": 24.2, "mean_absolute_difference_in_changes_between_members_as_percent_of_their_mean_size": 33.3}, "r²SCAN+rVV10 against RPA+rSE": {"on_each_member's_sign": {"agree": 2, "disagree": 0}, "on_each_pair's_order": {"agree": 1, "disagree": 0}, "mean_difference": 0.015, "mean_absolute_difference_as_percent_of_the_mean_size": 4.5, "mean_absolute_difference_in_changes_between_members_as_percent_of_their_mean_size": 10.0}, "rev-vdW-DF2 against RPA+rSE": {"on_each_member's_sign": {"agree": 2, "disagree": 0}, "on_each_pair's_order": {"agree": 1, "disagree": 0}, "mean_difference": 0.01, "mean_absolute_difference_as_percent_of_the_mean_size": 6.1, "mean_absolute_difference_in_changes_between_members_as_percent_of_their_mean_size": 13.3}, "RPBE-D3 against RPA+rSE": {"on_each_member's_sign": {"agree": 2, "disagree": 0}, "on_each_pair's_order": {"agree": 1, "disagree": 0}, "mean_difference": -0.03, "mean_absolute_difference_as_percent_of_the_mean_size": 9.1, "mean_absolute_difference_in_changes_between_members_as_percent_of_their_mean_size": 6.7}, "HSE06-D3 against RPA+rSE": {"on_each_member's_sign": {"agree": 2, "disagree": 0}, "on_each_pair's_order": {"agree": 1, "disagree": 0}, "mean_difference": -0.145, "mean_absolute_difference_as_percent_of_the_mean_size": 43.9, "mean_absolute_difference_in_changes_between_members_as_percent_of_their_mean_size": 10.0}, "ωB97M-V against RPA+rSE": {"on_each_member's_sign": {"agree": 2, "disagree": 0}, "on_each_pair's_order": {"agree": 1, "disagree": 0}, "mean_difference": -0.06, "mean_absolute_difference_as_percent_of_the_mean_size": 18.2, "mean_absolute_difference_in_changes_between_members_as_percent_of_their_mean_size": 6.7}}}]}